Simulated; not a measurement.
{"series": "Adsorption of B2H6 on bixbyite In₂O₃(111)", "what_changes": "how the surface is ended", "about": "These values are gathered from the members' own records, and the series may have further members that aren't given here. A pair of members is compared in the methods that have both. The methods disagree on it if two put it in opposite orders, each by more than any stated margin, and it's otherwise too close to tell if one is within that margin. Signs are counted likewise. A percentage is null where the mean size is within the margin. Agreement between methods doesn't show that they're right.", "quantities": [{"quantity": "adsorption energy, in eV", "methods_and_checks": ["Plane-wave PAW DFT, with one adsorbate in a periodic slab's cell. A learned potential proposed the poses, r²SCAN+rVV10 relaxed the best, and the other functionals took its lowest structure, which they relaxed again on metals and left as it was elsewhere, so another form may be lower in them. Each value is for the lowest structure found in which the adsorbate stays whole, counted from the clean slab and the free adsorbate, and is negative for binding. A member that reacted in every start, or in effect in its lowest structure, is missing. Reactions weren't searched for and no barrier was calculated, so a member with no remark on a lower product may be only metastable too. Members can also differ in their cell, as each one's coverage shows, and unlike surfaces in their slab's thickness and in how fully they're ended."], "members": [{"member": "bare bixbyite In₂O₃(111)", "note": "0.6 per nm²; H partly bonded to the surface's In at 2.38 Å; the search also met a lower product of a reaction, at -2.01 eV in r²SCAN+rVV10; that product may have a partly filled band, so its energy may depend more than usual on the coverage; its class is unchecked against measurements; its own record has a doubt", "r²SCAN+rVV10": -0.61, "rev-vdW-DF2": -0.47, "RPBE-D3": -0.39, "HSE06-D3": -0.6, "ωB97M-V": -0.58}, {"member": "fluorinated bixbyite In₂O₃(111), with 3.4 bridging F per nm²", "note": "0.6 per nm²; H partly bonded to the surface's In at 2.37 Å; the search also met a lower product of a reaction, at -1.17 eV in r²SCAN+rVV10; that product may have a partly filled band, so its energy may depend more than usual on the coverage; its class is unchecked against measurements; its own record has a doubt", "r²SCAN+rVV10": -0.57, "rev-vdW-DF2": -0.45, "RPBE-D3": -0.35, "HSE06-D3": -0.56, "ωB97M-V": -0.55}, {"member": "hydroxylated bixbyite In₂O₃(111), with 3.4 bridging OH per nm²", "note": "0.6 per nm²; no bond to the surface; the search also met a lower product of a reaction, at -0.95 eV in r²SCAN+rVV10; that product may have a partly filled band, so its energy may depend more than usual on the coverage; its class is unchecked against measurements; its own record has a doubt", "r²SCAN+rVV10": -0.49, "rev-vdW-DF2": -0.38, "RPBE-D3": -0.32, "HSE06-D3": -0.5, "ωB97M-V": -0.49}], "agreement": {"margin": 0.05, "all methods": {"on_each_member's_sign": {"agree": 3, "disagree": 0}, "on_each_pair's_order": {"agree": 1, "disagree": 0, "too_close_to_tell": 2}}, "rev-vdW-DF2 against r²SCAN+rVV10": {"on_each_member's_sign": {"agree": 3, "disagree": 0}, "on_each_pair's_order": {"agree": 2, "disagree": 0, "too_close_to_tell": 1}, "mean_difference": 0.123, "mean_absolute_difference_as_percent_of_the_mean_size": 22.2, "mean_absolute_difference_in_changes_between_members_as_percent_of_their_mean_size": 25.0}, "RPBE-D3 against r²SCAN+rVV10": {"on_each_member's_sign": {"agree": 3, "disagree": 0}, "on_each_pair's_order": {"agree": 1, "disagree": 0, "too_close_to_tell": 2}, "mean_difference": 0.203, "mean_absolute_difference_as_percent_of_the_mean_size": 36.5, "mean_absolute_difference_in_changes_between_members_as_percent_of_their_mean_size": 41.7}, "HSE06-D3 against r²SCAN+rVV10": {"on_each_member's_sign": {"agree": 3, "disagree": 0}, "on_each_pair's_order": {"agree": 2, "disagree": 0, "too_close_to_tell": 1}, "mean_difference": 0.00333, "mean_absolute_difference_as_percent_of_the_mean_size": 1.8, "mean_absolute_difference_in_changes_between_members_as_percent_of_their_mean_size": 16.7}, "ωB97M-V against r²SCAN+rVV10": {"on_each_member's_sign": {"agree": 3, "disagree": 0}, "on_each_pair's_order": {"agree": 2, "disagree": 0, "too_close_to_tell": 1}, "mean_difference": 0.0167, "mean_absolute_difference_as_percent_of_the_mean_size": 3.0, "mean_absolute_difference_in_changes_between_members_as_percent_of_their_mean_size": 25.0}}}]}